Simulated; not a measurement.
{"series": "Adsorption of H2S on α-Al₂O₃(0001)", "what_changes": "how the surface is ended", "about": "These values are gathered from the members' own records, and the series may have further members that aren't given here. A pair of members is compared in the methods that have both. The methods disagree on it if two put it in opposite orders, each by more than any stated margin, and it's otherwise too close to tell if one is within that margin. Signs are counted likewise. A percentage is null where the mean size is within the margin. Agreement between methods doesn't show that they're right.", "quantities": [{"quantity": "adsorption energy, in eV", "methods_and_checks": ["Plane-wave PAW DFT, with one adsorbate in a periodic slab's cell. A learned potential proposed the poses, r²SCAN+rVV10 relaxed the best, and the other functionals took its lowest structure, which they relaxed again on metals and left as it was elsewhere, so another form may be lower in them. Each value is for the lowest structure found in which the adsorbate stays whole, counted from the clean slab and the free adsorbate, and is negative for binding. A member that reacted in every start, or in effect in its lowest structure, is missing. Reactions weren't searched for and no barrier was calculated, so a member with no remark on a lower product may be only metastable too. Members can also differ in their cell, as each one's coverage shows, and unlike surfaces in their slab's thickness and in how fully they're ended."], "members": [{"member": "bare α-Al₂O₃(0001)", "note": "0.7 per nm²; S bonded to the surface's Al at 2.44 Å, hydrogen-bonded; the search also met a lower product of a reaction, at -1.61 eV in r²SCAN+rVV10; its class is unchecked against measurements", "r²SCAN+rVV10": -1.02, "rev-vdW-DF2": -0.93, "RPBE-D3": -0.93, "HSE06-D3": -1.08, "ωB97M-V": -0.93}, {"member": "chlorinated α-Al₂O₃(0001), with 5.1 terminal Cl and 5.1 bridging OH per nm²", "note": "0.7 per nm²; hydrogen-bonded; its class is unchecked against measurements", "r²SCAN+rVV10": -0.4, "rev-vdW-DF2": -0.36, "RPBE-D3": -0.33, "HSE06-D3": -0.45, "ωB97M-V": -0.39}, {"member": "fluorinated α-Al₂O₃(0001), with 15.3 bridging F per nm²", "note": "0.7 per nm²; no bond to the surface; its class is unchecked against measurements", "r²SCAN+rVV10": -0.15, "rev-vdW-DF2": -0.14, "RPBE-D3": -0.17, "HSE06-D3": -0.2, "ωB97M-V": -0.16}, {"member": "fluorinated α-Al₂O₃(0001), with 5.1 terminal F and 5.1 bridging F per nm²", "note": "0.7 per nm²; S bonded to the surface's Al at 2.51 Å; its class is unchecked against measurements", "r²SCAN+rVV10": -0.69, "rev-vdW-DF2": -0.58, "RPBE-D3": -0.53, "HSE06-D3": -0.67, "ωB97M-V": -0.64}, {"member": "hydroxylated α-Al₂O₃(0001), with 15.3 bridging OH per nm²", "note": "0.7 per nm²; hydrogen-bonded; its class is unchecked against measurements", "r²SCAN+rVV10": -0.44, "rev-vdW-DF2": -0.4, "RPBE-D3": -0.47, "HSE06-D3": -0.47, "ωB97M-V": -0.38}, {"member": "hydroxylated α-Al₂O₃(0001), with 5.1 terminal OH and 5.1 bridging OH per nm²", "note": "0.7 per nm²; hydrogen-bonded; its class is unchecked against measurements", "r²SCAN+rVV10": -0.5, "rev-vdW-DF2": -0.43, "RPBE-D3": -0.42, "HSE06-D3": -0.53, "ωB97M-V": -0.41}], "agreement": {"margin": 0.05, "all methods": {"on_each_member's_sign": {"agree": 6, "disagree": 0}, "on_each_pair's_order": {"agree": 12, "disagree": 0, "too_close_to_tell": 3}}, "rev-vdW-DF2 against r²SCAN+rVV10": {"on_each_member's_sign": {"agree": 6, "disagree": 0}, "on_each_pair's_order": {"agree": 13, "disagree": 0, "too_close_to_tell": 2}, "mean_difference": 0.06, "mean_absolute_difference_as_percent_of_the_mean_size": 11.2, "mean_absolute_difference_in_changes_between_members_as_percent_of_their_mean_size": 12.9}, "RPBE-D3 against r²SCAN+rVV10": {"on_each_member's_sign": {"agree": 6, "disagree": 0}, "on_each_pair's_order": {"agree": 13, "disagree": 0, "too_close_to_tell": 2}, "mean_difference": 0.0583, "mean_absolute_difference_as_percent_of_the_mean_size": 14.1, "mean_absolute_difference_in_changes_between_members_as_percent_of_their_mean_size": 24.4}, "HSE06-D3 against r²SCAN+rVV10": {"on_each_member's_sign": {"agree": 6, "disagree": 0}, "on_each_pair's_order": {"agree": 14, "disagree": 0, "too_close_to_tell": 1}, "mean_difference": -0.0333, "mean_absolute_difference_as_percent_of_the_mean_size": 7.5, "mean_absolute_difference_in_changes_between_members_as_percent_of_their_mean_size": 9.1}, "ωB97M-V against r²SCAN+rVV10": {"on_each_member's_sign": {"agree": 6, "disagree": 0}, "on_each_pair's_order": {"agree": 12, "disagree": 0, "too_close_to_tell": 3}, "mean_difference": 0.0483, "mean_absolute_difference_as_percent_of_the_mean_size": 9.7, "mean_absolute_difference_in_changes_between_members_as_percent_of_their_mean_size": 14.2}}}]}